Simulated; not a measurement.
{"formula": "Fr2NaAu2", "space_group": "C2/c", "property": "orbital make-up of the electronic states", "method": {"name": "r²SCAN, with Löwdin's projections of the states", "program": "our DFT code", "known_error": "In our tests on 61 crystals, our DFT code and VASP agreed within 0.05 eV on a centre and 1 point on a share nine times in ten, but another choice of orbitals often changes a share by 10 to 60% of itself, and typically moves a centre by 0.1 eV, or by 0.3 for an early metal's d and 0.7 for a metal's p."}, "notes": ["Our DFT code projects the states on free atoms' orbitals, made orthogonal by Löwdin's method, and our own script averages over energy, so counts and shares are approximate.", "A shell's centre is the mean energy of the middle 80% of its filled states, over all its element's atoms, and its marks are the means around their 10% and 90% points. Its count includes its share of the bonds, so a formally empty shell has one too.", "Energies are from the Fermi level, and states are counted down to −12 eV. A shell may have gaps between its marks, so its centre is a mean and needn't be a level. Weight in a distant band can pull a mark far out, and the centre too.", "Densities of states are of both spins, and are converged to about 5%, except beside narrow peaks and in dips. Those at the Fermi level are averaged over about 0.1 eV, so beside a steep edge they take in its tail.", "The empty d shell of Fr isn't projected on, though those of Ca, Sr and Ba are. So the other atoms' figures take in part of that weight, and can read up to about a fifth higher than they would beside one of those three.", "These states are calculated without spin–orbit coupling, which would split Au 5d.", "The remaining notes are on the crystal's structure and ground state.", "Nearly all the compounds of Fr from which the hull is built are copies of like elements' compounds, so a missing competing phase is likelier than usual."], "caution": "Some of these results are doubtful; see the notes after them.", "values": {"filled_shells": {"Au 5d": {"electrons_per_atom": 9.9, "centre_eV": -4.01, "lower_mark_eV": -4.6, "upper_mark_eV": -3.6}}, "states_at_the_fermi_level_per_eV_per_atom": 0.38, "mean_states_per_eV_per_atom_in_ranges_from_the_fermi_level": {"−1.5 to 0 eV": 0.13, "−0.3 to 0 eV": 0.35, "0 to 0.3 eV": 0.43, "0 to 1.5 eV": 0.53}, "shares_at_the_fermi_level_percent": {"Au 5d": 2, "the rest": 98}, "states_at_the_fermi_level_per_eV_per_atom_of_its_element": {"Au 5d": 0.017}}, "structure": {"cell": {"a": 12.515, "b": 7.376, "c": 8.735, "beta": 101.31}, "sites": [["Fr", "8f", 0.1456, 0.1363, 0.1335], ["Na", "4e", 0, 0.5589, 0.25], ["Au", "8f", 0.1489, 0.3422, 0.5134]], "relaxed_in": "r²SCAN", "starting_structure": "a guess, made by putting other elements into another crystal's structure, with its cell estimated from like compounds, by learned potentials and a fit to DFT's volumes"}, "ground_state": {"method": "r²SCAN", "program": "our DFT code", "energy_above_hull_meV_per_atom": 35, "magnetic_order": "none"}, "notes_on_the_results": {"notes": ["Within 1.5 eV of the Fermi level the density of states, per eV and atom and averaged over about 0.1 eV, is highest (0.95) at the upper end of that range. Unaveraged, it is under 0.002, as in a gap or a very light band, from about −1.43 to −0.73 eV.", "The rest of the states lies in shells that aren't named, such as most elements' outer s, or in no orbital, as between the atoms. At the Fermi level it is so large that the named shells are a poor description. Most metals' empty p shells aren't projected on, so their neighbours' counts and shares take in part of that weight."]}, "run_times": {"this_property": ["Our DFT code, r²SCAN single point with density of states (10 atoms, 144 k-points, 968-point k-mesh for the density of states): 2.0 min on 16 vCPUs (Intel Xeon)."]}}